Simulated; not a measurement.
{"property": "binding of a point defect to a dislocation", "host": "W", "host_structure": "bcc", "dislocation": "⟨100⟩ edge dislocation", "burgers_vector": "⟨100⟩, 3.15 Å long", "line": "⟨011⟩", "glide_plane": "{011}", "defect": "W vacancy", "series": ["Substitutes for W, and its vacancy, at the ⟨100⟩ edge dislocation in W, by defect", "W vacancy at the dislocations of W, by dislocation", "A vacancy at the ⟨100⟩ edge dislocation in bcc elements, by host"], "definition": "The defect's energy in the perfect crystal less that at its best place found at the core, each over the same cell without it, so that a positive value means attraction. The defect is defined by the atoms added and removed, and may take any shape.", "cell": "A periodic cell of 588 atoms, 8.9 Å long along the line, has two straight dislocations of opposite sign. Each lies 20 Å from the nearest other, and the cell was strained to cancel its mean normal stresses across the line, which leaves shear stresses of up to 0.7 GPa. One dislocation takes the defect.", "method": "Plane-wave PAW DFT in our DFT code, at 0 K, with no vibrations or spin–orbit coupling. Every run has a cutoff of 330 eV (the middle of its fade, and below the program's default for many elements), with our DFT code's larger frozen core for W, and Gaussian smearing of 0.25 eV. PBEsol relaxed the structures, at its own lattice. The values in r²SCAN and RPBE are single points on those, scaled to each one's own volume. Each supercell's energy follows our DFT code's search for lower electronic states, magnetic ones included. The reference is a perfect supercell of 252 atoms with the same length along the line. Forces are under 0.02 eV/Å, with the atoms over 11 Å across the line from the defect held, on a 1×1×2 k-mesh that is shifted by a quarter step. Half-shifted meshes of 2×2×7 and 3×3×7 in the two cells, run from the same moments with no new search, change PBEsol's binding by +0.00 eV, which is added to each method's value. They also decide between places within 0.08 eV.", "search": "At the core the learned potential PET-MAD made 47 relaxations, from unlike sites and from random leaps. DFT relaxed 3 structures: the lowest of those and some sites picked for their strain or bonding. The perfect crystal was searched likewise, with 1 in DFT.", "known_errors": "This kind of calculation narrowly missed its check against measurements. r²SCAN gave 9 of 13 bindings within a factor of 1.5 (median error 18%), while H in Al, N in Fe, O in Ta and Ag in Al were 36 to 70% too weak. Differences between like cases had 13 of 16 signs right, but a median error of 53%, where 50% was allowed. That covers only the hosts Al, Fe, Ni, Cu, Ag, Ta and W. In a test with embedded-atom potentials, this cell bound a vacancy 3% more strongly in W and 0% more strongly in Fe than a cell over twice as wide. In 5 DFT repeats, a line at least half as long again changed the binding by 0.015 eV (3%) on average. In 11 random cases, a search twice as wide and from another seed changed none by over 0.03 eV (3%). On nine bindings in Al, Cu, Mo and W, eight of them in smaller cells, r²SCAN in VASP differed by 0.012 eV (2%) on average, and by at most 0.035 eV (9%). On 27 in Al, Nb and Ta it differed by 0.029 eV (4%) on average, and most for Fe, whose moments differed too: by 0.12 eV (14%) in Ta, and by 0.23 eV in Nb, where our DFT code found no binding. In 58 tests of r²SCAN, PBEsol and RPBE on small cells, these settings gave forces within 0.5% of those at 600 eV with the default cores.", "binding_energy_eV": {"PBEsol": 2.87, "r²SCAN": 2.86, "RPBE": 2.63}, "agreement": "All find attraction. They span 0.24 eV, or 9% of their mean size.", "by_place": {"about": "PBEsol's binding at each unlike place that it relaxed, on the relaxations' mesh, plus the finer meshes' change of the best place's binding. So the other rows can be 0.1 eV off.", "columns": ["x from the core's middle (Å)", "y", "the clean site's volume (% over the crystal's)", "nearest atoms", "binding (eV)"], "rows": [[0.8, -1.4, -5.7, "9 W at 2.01–2.77 Å from the defect's middle", 2.87], [-0.7, -1.0, 0.9, "9 W at 1.49–2.87 Å from the defect's middle", 2.51], [16.0, -0.6, -0.1, "14 W at 2.68–3.14 Å from the defect's middle", -0.03, "between the dislocations"]]}, "structures_in_PBEsol": {"about": "Of the main states. Atoms are given in Å from the middle of the defect, with z along the line, and at the core y normal to {011}. The crystal's nearest neighbours are 2.73 Å apart.", "clean_core": {"atoms_unlike_the_crystal's_by_common_neighbour_analysis_in_4.46_ang_of_line": {"other": 10}}, "at_the_core": {"ang_from_the_core's_middle": 1.6, "side": "the extra half-plane's (compressed)", "clean_site's_Voronoi_volume_percent_over_the_crystal's": -5.7, "nearest_atoms": "9 W at 2.01–2.77 Å from the defect's middle", "ang_off_its_site": 0.0, "host_atoms_that_moved_over_0.3_bonds": 0, "moment_added_to_the_cell_muB": 0.0, "atoms": ["W 0.23 2.00 0.00", "W -1.40 -2.00 0.00", "W -1.23 0.24 -2.12", "W -1.23 0.24 2.12", "W 1.52 -2.06 0.00", "W 1.35 0.16 2.17", "W 1.35 0.16 -2.17", "W -2.62 0.41 0.00", "W 2.75 0.29 0.00", "W 0.06 -2.16 -2.22", "W 0.06 -2.16 2.22", "W 2.33 2.52 -2.21", "W 2.33 2.52 2.22"]}, "in_the_perfect_crystal": {"nearest_atoms": "14 W at 2.70–3.13 Å from the defect's middle", "moment_added_to_the_cell_muB": 0.0, "atoms": ["W -1.56 2.20 0.00", "W 1.56 2.20 0.00", "W 1.56 -2.20 0.00", "W -1.56 -2.20 0.00", "W -1.56 0.00 -2.21", "W 1.56 0.00 2.21", "W 1.56 0.00 -2.22", "W -1.56 0.00 2.22", "W 0.00 2.21 -2.21", "W -3.13 0.00 0.00", "W 0.00 -2.21 -2.21", "W 3.13 0.00 0.00", "W 0.00 2.21 2.22", "W 0.00 -2.21 2.21"]}}, "run_times": ["PBEsol relaxation of the host alone in the dipole's cell, with a search for lower electronic states, in our DFT code (588 atoms): 131 s on one H200.", "a search of a defect's sites and shapes, with the learned potential PET-MAD, 2 runs (252 to 588 atoms): 98 to 258 s each on 16 vCPUs (AMD EPYC).", "PBEsol relaxation of the defect in the dipole's cell, with a search for lower electronic states, in our DFT code, 3 runs (587 atoms): 111 to 124 s each on one H100.", "PBEsol single point of the host alone in the dipole's cell, on a finer mesh, in our DFT code (588 atoms): 66 s on one H200.", "PBEsol single point of the defect in the dipole's cell, on a finer mesh, in our DFT code (587 atoms): 72 s on one H100.", "r²SCAN single point of the defect in the dipole's cell, with a search for lower electronic states, in our DFT code (587 atoms): 178 s on one H100.", "r²SCAN single point of the host alone in the dipole's cell, with a search for lower electronic states, in our DFT code (588 atoms): 182 s on one H200.", "RPBE single point of the defect in the dipole's cell, with a search for lower electronic states, in our DFT code (587 atoms): 101 s on one H100.", "RPBE single point of the host alone in the dipole's cell, with a search for lower electronic states, in our DFT code (588 atoms): 100 s on one H200.", "PBEsol relaxation of the host alone in the perfect supercell, with a search for lower electronic states, in our DFT code (252 atoms): 553 s on 16 vCPUs (AMD EPYC).", "PBEsol relaxation of the defect in the perfect supercell, with a search for lower electronic states, in our DFT code (251 atoms): 26 s on one H100.", "PBEsol single point of the host alone in the perfect supercell, on a finer mesh, in our DFT code (252 atoms): 38 s on one H200.", "PBEsol single point of the defect in the perfect supercell, on a finer mesh, in our DFT code (251 atoms): 26 s on one H100.", "r²SCAN single point of the defect in the perfect supercell, with a search for lower electronic states, in our DFT code (251 atoms): 35 s on one H100.", "r²SCAN single point of the host alone in the perfect supercell, with a search for lower electronic states, in our DFT code (252 atoms): 1,137 s on 16 vCPUs (AMD EPYC).", "RPBE single point of the defect in the perfect supercell, with a search for lower electronic states, in our DFT code (251 atoms): 22 s on one H100.", "RPBE single point of the host alone in the perfect supercell, with a search for lower electronic states, in our DFT code (252 atoms): 642 s on 16 vCPUs (AMD EPYC)."]}